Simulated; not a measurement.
{"material": "Cmc2₁ BaZnF₄(010) on R-3m CuAlO₂(01-12)", "family": "junctions of semiconductors and insulators", "design": {"substrate": "CuAlO2", "film": "BaZnF4", "fit": 1}, "method": "One abrupt interface between two stoichiometric slabs in vacuum, at 0 K, with the film strained to the substrate. Indices are on the axes of each space group's standard setting. Each crystal was relaxed beforehand in r²SCAN+rVV10 in VASP. The learned potential PET-MAD ranked its faces and endings, and with D3 chose the arrangement, and but for magnetic metals and some other magnets set the film's thinning and inner displacements and each slab's far face, which DFT holds as they are. r²SCAN+rVV10 in our DFT code (PAW, 480 eV, dipole correction) relaxed up to 6 Å on each side of the interface, and the same atoms of each slab alone, for up to three pairs of endings. The values are those of the pair with the highest work of separation less the cost of its two cuts, which is the potential's less what the bare slabs gain in DFT. Band edges are those of the unstrained bulk crystals in HSE06, plus any spin–orbit shift from r²SCAN in VASP, lined up by the atoms' potentials in each slab's middle, and followed to the interface along any field there.", "check_against_measurements": {"summary": "The valence offsets were compared with published measurements on 103 pairs, whatever face was measured, and the conduction offsets on 40, many of them derived from measured gaps. They were 0.91 and 0.93 eV off (root mean square). Half of the valence offsets were within 0.38 eV, but 19 missed by over 1 eV, and the worst by 3.9 eV. Sorted afterwards, those with a face that is said to be made neutral by a partly filled plane, or with a warning of a field, did no better than predicting no change, and those with a gap of over 6 eV were about 1.2 eV off. The work and the dipole are unchecked. About a fifth of the library was added after this comparison: most of its magnets, ordered alloys and semimetals, every crystal of over 24 atoms, and those with Pr, Nd or a noble gas.", "properties": {"valence offset": {"bar": "missed, with a mean error in a change of 0.92 eV, against a bar of 0.35 and 1.76 for predicting no change", "least_change_taken_as_resolved": "0.95 eV"}, "conduction offset": {"bar": "missed, with a mean error in a change of 0.70 eV, against a bar of 0.35 and 1.42 for predicting no change", "least_change_taken_as_resolved": "0.95 eV"}}}, "known_limit": "Our DFT code often warns that a k-mesh, which is shifted off Γ, lacks the crystal's symmetry. For 107 bulk crystals with that warning, the HSE06 gaps were within 0.1 eV of VASP's. Its effect on the slabs is untested.", "warnings": ["Nothing tests how far the two crystals would react in time, or whether this interface could be grown. Other faces, endings or oxygen contents can give very different values."], "substrate": {"formula": "CuAlO2", "space_group": "R-3m", "lattice_lengths_A": [2.834, 2.834, 16.945], "face": "(01-12)", "cells_in_the_ending": 1, "outer_planes_before_relaxing": "O, CuAl at 0.5 Å, O at 1.0 Å, O at 2.4 Å", "on_the_relaxed_bare_face": "each element's outermost atom lies at a depth of 0.0 Å for O, 0.5 Å for Cu and 0.6 Å for Al", "hse06_gap_eV": 3.5, "r2scan_rvv10_gap_without_spin_orbit_coupling_eV": 2.24, "spin_orbit_coupling_included": true, "bare_ionisation_energy_eV": 5.93, "bare_electron_affinity_eV": 2.43}, "film": {"formula": "BaZnF4", "space_group": "Cmc2_1", "lattice_lengths_A": [4.213, 14.326, 5.765], "face": "(010)", "cells_in_the_ending": 1, "outer_planes_before_relaxing": "F, F at 0.4 Å, Ba at 0.8 Å, ZnF at 1.7 Å", "on_the_relaxed_bare_face": "each element's outermost atom lies at a depth of 0.0 Å for F, 1.0 Å for Ba and 1.4 Å for Zn", "note": "The lattice lengths are the unstrained crystal's, and the bare levels the strained film's.", "hse06_gap_eV": 7.17, "r2scan_rvv10_gap_without_spin_orbit_coupling_eV": 5.39, "spin_orbit_coupling_included": true, "bare_ionisation_energy_eV": 8.96, "bare_electron_affinity_eV": 1.8}, "fit": "2 cells of BaZnF₄(010) on 3 of CuAlO₂(01-12), with [001] along [01-1-1], in 50.0 Å² and 168 atoms; the film is strained by +2.0% and +0.9% in the plane and −1.2% along its normal", "values": {"valence_offset_eV": -4.46, "conduction_offset_eV": -0.79, "work_of_separation_J_per_m2": 0.98, "shortest_distance_across_A": 1.89, "interface_dipole_eV": -1.43, "alignment": "staggered (type II), with the lower conduction edge in BaZnF₄ and the higher valence edge in CuAlO₂"}, "standard_errors": {}, "definitions": {"valence_offset_eV": "The film's valence edge less the substrate's.", "conduction_offset_eV": "The film's conduction edge less the substrate's.", "work_of_separation_J_per_m2": "The energy to part the interface into two relaxed slabs, with the film still strained.", "shortest_distance_across_A": "The shortest distance between an atom of the substrate and one of the film.", "interface_dipole_eV": "How far joining raises the film's levels against the substrate's, from where a common vacuum level puts them."}, "search": ["the learned potential PET-MAD, with D3's dispersion, relaxed 32 placings, and has a work of separation of 1.10 J/m² for this one", "CuAlO₂ ends, before relaxing and in one cell of its face, in O, CuAl at 0.5 Å, O at 1.0 Å, O at 2.4 Å", "BaZnF₄ ends, before relaxing and in one cell of its face, in F, F at 0.4 Å, Ba at 0.8 Å, ZnF at 1.7 Å"], "other_endings": [], "bonding": "shortest distance across 1.89 Å (F–Al, the film's atom first); contacts within 1.17 times their covalent radii and 0.7 Å of both atoms' shortest: F–Al 4.0 per nm² at 1.89 Å, Ba–O 6.0 per nm² at 2.61–2.75 Å, Ba–Al 2.0 per nm² at 3.37 Å", "structure": {"cell_A": [[0.0, 5.881, 0.0], [-8.503, 0.0, 0.0], [0.0, 0.0, 51.84]], "symbols": "O Cu Al O O Cu Al O O Cu Al O O Cu Al O O Cu Al O O Cu Al O O Cu Al O O Cu Al O O Cu Al O O Cu Al O O Cu Al O O Cu Al O O Cu Al O O Cu Al O O Cu Al O O Cu Al O O Cu Al O O Cu Al O O Cu Al O O Cu Al O O Cu Al O O Cu Al O O Cu Al O O Cu Al O F F Ba Zn F F F F Zn Ba F F F F Ba Zn F F F F Zn Ba F F F F Ba Zn F F F F Zn Ba F F F F Ba Zn F F F F Zn Ba F F F F Ba Zn F F F F Zn Ba F F F F Ba Zn F F F F Zn Ba F F", "substrate_atoms": 96, "positions_from_the_learned_potential_A": [[-4.25, 2.82, 6.53], [-4.25, 1.03, 7.02], [-5.67, 3.79, 7.1], [-4.25, 5.09, 7.44], [-5.67, 3.54, 8.93], [-5.67, 1.75, 9.4], [-4.25, 4.71, 9.37], [-5.67, 5.85, 9.88], [-4.25, 4.25, 11.23], [-4.25, 2.47, 11.74], [-5.67, 5.41, 11.74], [-4.25, 0.68, 12.25], [-5.67, 4.94, 13.58], [-5.67, 3.15, 14.09], [-4.25, 0.21, 14.09], [-5.67, 1.36, 14.61], [-4.25, 5.62, 15.93], [-4.25, 3.83, 16.45], [-5.67, 0.89, 16.45], [-4.25, 2.04, 16.97], [-5.67, 0.42, 18.29], [-5.67, 4.51, 18.81], [-4.25, 1.57, 18.81], [-5.68, 2.73, 19.3], [-4.25, 1.13, 20.64], [-4.25, 5.24, 21.12], [-5.69, 2.27, 21.16], [-4.25, 3.44, 21.55], [-5.63, 1.86, 23.04], [-5.62, 0.04, 23.44], [-4.25, 3.13, 23.33], [-5.59, 4.14, 23.99], [-1.42, 2.82, 6.53], [-1.42, 1.03, 7.02], [-2.83, 3.79, 7.1], [-1.42, 5.09, 7.44], [-2.84, 3.54, 8.93], [-2.83, 1.75, 9.4], [-1.42, 4.71, 9.37], [-2.83, 5.85, 9.88], [-1.42, 4.25, 11.23], [-1.42, 2.47, 11.74], [-2.83, 5.41, 11.74], [-1.42, 0.68, 12.25], [-2.83, 4.94, 13.58], [-2.83, 3.15, 14.09], [-1.42, 0.21, 14.09], [-2.83, 1.36, 14.61], [-1.42, 5.62, 15.93], [-1.42, 3.83, 16.45], [-2.83, 0.89, 16.45], [-1.42, 2.04, 16.97], [-2.83, 0.42, 18.29], [-2.83, 4.51, 18.81], [-1.42, 1.57, 18.81], [-2.83, 2.73, 19.3], [-1.41, 1.12, 20.66], [-1.41, 5.22, 21.19], [-2.81, 2.27, 21.16], [-1.43, 3.44, 21.67], [-2.87, 1.86, 23.04], [-2.88, 0.04, 23.44], [-1.44, 3.07, 23.6], [-2.91, 4.15, 23.99], [-7.09, 2.82, 6.53], [-7.09, 1.03, 7.02], [-0.0, 3.79, 7.1], [-7.09, 5.09, 7.44], [-0.0, 3.54, 8.93], [-8.5, 1.75, 9.4], [-7.09, 4.71, 9.37], [-0.0, 5.85, 9.88], [-7.09, 4.25, 11.23], [-7.09, 2.47, 11.74], [0.0, 5.41, 11.74], [-7.09, 0.68, 12.25], [-8.5, 4.94, 13.58], [0.0, 3.15, 14.09], [-7.09, 0.21, 14.09], [0.0, 1.36, 14.61], [-7.09, 5.62, 15.93], [-7.09, 3.83, 16.45], [-8.5, 0.89, 16.45], [-7.09, 2.04, 16.97], [0.0, 0.42, 18.29], [0.0, 4.51, 18.81], [-7.09, 1.57, 18.81], [-0.0, 2.73, 19.32], [-7.09, 1.12, 20.66], [-7.09, 5.22, 21.19], [-0.0, 2.3, 21.21], [-7.07, 3.44, 21.67], [-0.0, 1.87, 23.07], [-8.5, 0.06, 23.43], [-7.07, 3.07, 23.6], [-0.0, 4.19, 23.98], [-6.38, 5.72, 45.31], [-6.38, 2.69, 44.86], [-0.0, 1.23, 44.36], [-6.38, 4.38, 43.9], [-0.0, 4.47, 43.62], [-6.38, 0.37, 42.81], [-6.38, 3.39, 42.16], [-8.5, 1.6, 41.46], [-6.38, 1.54, 41.24], [-8.5, 4.27, 40.47], [-6.38, 5.83, 40.1], [-6.38, 2.75, 39.68], [-4.25, 5.69, 38.27], [-0.0, 2.89, 37.85], [-6.38, 1.33, 37.48], [-8.5, 4.48, 36.7], [-6.38, 4.55, 36.51], [-0.0, 0.49, 35.83], [-4.25, 3.43, 35.04], [-6.38, 1.61, 34.36], [-4.25, 1.54, 34.17], [-6.38, 4.27, 33.39], [-0.0, 5.83, 33.02], [-0.0, 2.75, 32.6], [-6.38, 5.69, 31.19], [-6.38, 2.89, 30.77], [-0.0, 1.3, 30.46], [-6.34, 4.47, 29.65], [-8.5, 4.55, 29.43], [-6.21, 0.44, 28.69], [-6.29, 3.41, 27.91], [-4.25, 1.74, 26.83], [-6.42, 1.59, 27.06], [-4.25, 4.59, 26.44], [-6.45, 5.84, 26.06], [-7.01, 2.51, 25.36], [-2.13, 5.72, 45.31], [-2.12, 2.69, 44.86], [-4.25, 1.23, 44.36], [-2.13, 4.38, 43.9], [-4.25, 4.47, 43.62], [-2.12, 0.37, 42.81], [-2.13, 3.39, 42.16], [-4.25, 1.6, 41.46], [-2.13, 1.54, 41.24], [-4.25, 4.27, 40.47], [-2.13, 5.83, 40.1], [-2.13, 2.75, 39.68], [-0.0, 5.69, 38.27], [-4.25, 2.89, 37.85], [-2.13, 1.33, 37.48], [-4.25, 4.48, 36.7], [-2.13, 4.55, 36.51], [-4.25, 0.49, 35.83], [-0.0, 3.43, 35.04], [-2.13, 1.61, 34.36], [-0.0, 1.54, 34.17], [-2.13, 4.27, 33.39], [-4.25, 5.83, 33.02], [-4.25, 2.75, 32.6], [-2.13, 5.69, 31.19], [-2.13, 2.89, 30.77], [-4.25, 1.29, 30.51], [-2.17, 4.47, 29.65], [-4.25, 4.47, 29.48], [-2.29, 0.44, 28.69], [-2.21, 3.41, 27.91], [-8.5, 1.62, 27.59], [-2.08, 1.59, 27.06], [-0.0, 4.41, 26.64], [-2.05, 5.84, 26.06], [-1.49, 2.51, 25.36]], "relaxed_positions_A": [[-4.25, 2.82, 6.53], [-4.25, 1.03, 7.02], [-5.67, 3.79, 7.1], [-4.25, 5.09, 7.44], [-5.67, 3.54, 8.93], [-5.67, 1.75, 9.4], [-4.25, 4.71, 9.37], [-5.67, 5.85, 9.88], [-4.25, 4.25, 11.23], [-4.25, 2.47, 11.74], [-5.67, 5.41, 11.74], [-4.25, 0.68, 12.25], [-5.67, 4.94, 13.58], [-5.67, 3.15, 14.09], [-4.25, 0.21, 14.09], [-5.67, 1.36, 14.61], [-4.25, 5.62, 15.93], [-4.25, 3.83, 16.45], [-5.67, 0.89, 16.45], [-4.25, 2.04, 16.97], [-5.67, 0.42, 18.29], [-5.67, 4.51, 18.81], [-4.25, 1.57, 18.81], [-5.68, 2.73, 19.32], [-4.25, 1.12, 20.65], [-4.25, 5.22, 21.1], [-5.69, 2.26, 21.16], [-4.25, 3.43, 21.56], [-5.64, 1.84, 23.05], [-5.62, 0.01, 23.42], [-4.25, 3.1, 23.33], [-5.59, 4.12, 24.01], [-1.42, 2.82, 6.53], [-1.42, 1.03, 7.02], [-2.83, 3.79, 7.1], [-1.42, 5.09, 7.44], [-2.84, 3.54, 8.93], [-2.83, 1.75, 9.4], [-1.42, 4.71, 9.37], [-2.83, 5.85, 9.88], [-1.42, 4.25, 11.23], [-1.42, 2.47, 11.74], [-2.83, 5.41, 11.74], [-1.42, 0.68, 12.25], [-2.83, 4.94, 13.58], [-2.83, 3.15, 14.09], [-1.42, 0.21, 14.09], [-2.83, 1.36, 14.61], [-1.42, 5.62, 15.93], [-1.42, 3.83, 16.45], [-2.83, 0.89, 16.45], [-1.42, 2.04, 16.97], [-2.83, 0.42, 18.29], [-2.83, 4.51, 18.81], [-1.42, 1.57, 18.81], [-2.83, 2.73, 19.32], [-1.41, 1.11, 20.66], [-1.42, 5.2, 21.17], [-2.81, 2.26, 21.16], [-1.43, 3.42, 21.69], [-2.87, 1.84, 23.05], [-2.88, 0.01, 23.42], [-1.44, 3.04, 23.59], [-2.91, 4.12, 24.01], [-7.09, 2.82, 6.53], [-7.09, 1.03, 7.02], [-0.0, 3.79, 7.1], [-7.09, 5.09, 7.44], [-0.0, 3.54, 8.93], [-8.5, 1.75, 9.4], [-7.09, 4.71, 9.37], [-0.0, 5.85, 9.88], [-7.09, 4.25, 11.23], [-7.09, 2.47, 11.74], [0.0, 5.41, 11.74], [-7.09, 0.68, 12.25], [-8.5, 4.94, 13.58], [0.0, 3.15, 14.09], [-7.09, 0.21, 14.09], [0.0, 1.36, 14.61], [-7.09, 5.62, 15.93], [-7.09, 3.83, 16.45], [-8.5, 0.89, 16.45], [-7.09, 2.04, 16.97], [0.0, 0.42, 18.29], [0.0, 4.51, 18.81], [-7.09, 1.57, 18.81], [0.0, 2.73, 19.34], [-7.09, 1.11, 20.66], [-7.09, 5.2, 21.17], [-0.0, 2.28, 21.21], [-7.08, 3.42, 21.69], [-0.0, 1.84, 23.09], [-8.5, 0.02, 23.42], [-7.07, 3.04, 23.59], [0.0, 4.15, 24.01], [-6.38, 5.75, 45.32], [-6.38, 2.73, 44.87], [-0.0, 1.27, 44.38], [-6.38, 4.42, 43.92], [-0.0, 4.51, 43.64], [-6.37, 0.4, 42.82], [-6.38, 3.42, 42.17], [-8.5, 1.64, 41.47], [-6.38, 1.58, 41.25], [-8.5, 4.3, 40.48], [-6.38, 5.86, 40.11], [-6.38, 2.79, 39.69], [-4.25, 5.73, 38.29], [0.0, 2.92, 37.86], [-6.38, 1.36, 37.49], [-8.5, 4.52, 36.72], [-6.38, 4.58, 36.53], [0.0, 0.53, 35.84], [-4.25, 3.47, 35.06], [-6.38, 1.64, 34.37], [-4.25, 1.58, 34.18], [-6.38, 4.3, 33.4], [0.0, 5.86, 33.03], [0.0, 2.79, 32.61], [-6.38, 5.73, 31.21], [-6.38, 2.92, 30.79], [0.0, 1.35, 30.4], [-6.34, 4.51, 29.64], [-8.5, 4.58, 29.46], [-6.24, 0.5, 28.76], [-6.29, 3.42, 27.95], [-4.25, 1.74, 26.94], [-6.41, 1.6, 27.08], [-4.25, 4.54, 26.38], [-6.43, 5.81, 26.16], [-7.0, 2.49, 25.4], [-2.13, 5.75, 45.32], [-2.12, 2.73, 44.87], [-4.25, 1.27, 44.38], [-2.13, 4.42, 43.92], [-4.25, 4.51, 43.64], [-2.12, 0.4, 42.82], [-2.12, 3.42, 42.17], [-4.25, 1.64, 41.47], [-2.12, 1.58, 41.25], [-4.25, 4.3, 40.48], [-2.13, 5.86, 40.11], [-2.13, 2.79, 39.69], [0.0, 5.73, 38.29], [-4.25, 2.92, 37.86], [-2.13, 1.36, 37.49], [-4.25, 4.52, 36.72], [-2.13, 4.58, 36.53], [-4.25, 0.53, 35.84], [0.0, 3.47, 35.06], [-2.13, 1.64, 34.37], [0.0, 1.58, 34.18], [-2.13, 4.3, 33.4], [-4.25, 5.86, 33.03], [-4.25, 2.79, 32.61], [-2.13, 5.73, 31.21], [-2.13, 2.92, 30.79], [-4.25, 1.35, 30.45], [-2.16, 4.51, 29.64], [-4.25, 4.53, 29.53], [-2.26, 0.5, 28.76], [-2.21, 3.42, 27.95], [-8.5, 1.65, 27.64], [-2.09, 1.6, 27.08], [0.0, 4.4, 26.61], [-2.07, 5.81, 26.16], [-1.5, 2.49, 25.4]], "largest_force_eV_per_A": 0.03}, "run_times": ["structure search with the learned potential PET-MAD and D3 (168 atoms): 466 s on 16 vCPUs (AMD EPYC).", "r²SCAN+rVV10 potentials and edges of a bulk crystal in our DFT code, 2 runs (4 to 12 atoms): 5 to 6 s each on 16 vCPUs (AMD EPYC).", "HSE06 band edges of a bulk crystal in our DFT code, 2 runs (4 to 12 atoms): 6 to 31 s each on 16 vCPUs (AMD EPYC, Intel Xeon).", "r²SCAN+rVV10 relaxation of a slab in our DFT code, 3 runs (72 to 168 atoms): 68 to 779 s each on 16 vCPUs (AMD EPYC, Intel Xeon).", "r²SCAN+rVV10 single point of a slab in our DFT code, 3 runs (72 to 168 atoms): 79 to 464 s each on 16 vCPUs (Intel Xeon)."]}